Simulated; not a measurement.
{"property": "nucleation of a metal on a surface: a small cluster, flat against heaped", "metal": "Mo", "atoms": 5, "substrate": "bare rutile TiO₂(110)", "series": ["Mo clusters on bare rutile TiO₂(110), by the number of atoms", "Clusters of 5 atoms on bare rutile TiO₂(110), by the metal", "Clusters of 5 Mo atoms, by the substrate"], "slab": "The slab was cut from the bulk crystal, with 3 trilayers, of which the lowest is held. Its back has split water, which stands in for the crystal below. Its cell has 126 atoms. Binding on this face swings with the number of layers. The slab's highest filled level lies in its lower half, about 0.3 eV inside the upper half's gap.", "method": "Plane-wave PAW DFT, with a dipole correction, a 2×2 k-mesh and 0.03 eV of Gaussian smearing, from which the energies are extrapolated to none. r²SCAN+rVV10 (cutoff 570 eV) chose the structures. PBEsol (510 eV) and rev-vdW-DF2 (510 eV) relaxed those again wherever they give a value, with no wider search. All are on r²SCAN+rVV10's lattice. In the DFT code each final energy had a search for lower electronic states with collinear spins, which doesn't try every magnetic order. There is no spin–orbit, zero-point or thermal term, and no vibrations were calculated. The free atom is in each method's lowest state, which needn't be the real atom's.", "search": "The learned potentials PET-MAD-S v1.6.0 and PET-OMat-S v1.0.0 (with D3) and a third one relaxed 530 random, grown and altered starts, and any that split or came within 4.3 Å of its periodic image was dropped. r²SCAN+rVV10 at 450 eV on a 1×1 k-mesh shifted off Γ began to relax 22 of their low structures, and went on with 8, of which 3 had the full settings. A potential also chose some of the relaxations' steps, but every structure here ends on DFT's own forces (at most 0.06 eV/Å, or 0.08 in the other relaxed methods).", "definitions": "A cluster is heaped if an atom sits on top of others, or stands over 1.2 Å above one and clearly further from the slab, so an upright one counts. Any other is called flat, and can be tilted, puckered or even three-dimensional. Either may be a saddle. One under which a bond of the slab has parted counts apart, as reacted. Reactions, alloying and defects weren't searched for. But for their difference, the energies are of the lower of flat and heaped, and a positive binding is a gain.", "known_errors": "This method missed our own marks against measurements. In r²SCAN+rVV10, dimers' binding on metals had a median error of 47% (0.09 eV; always guessing the measured median gives 34%), too strong in 6 of 14, with the right sign in 10 of 11 changes over 0.1 eV. Lone atoms' binding, nearly all on metals, had a median error of 26% (0.53 eV; always guessing the measured median gives 15%), too strong in 21 of 26, with the right sign in 48 of 62 changes over 0.1 eV. Whether the flat cluster of six is the lower gave the observed wetting in 50 of 59 pairs, and wrongly said 'wets' in 9 and 'does not wet' in 0, while guessing that metals alone are wetted gets 50. No nitride, silica or passivated face was among these. A search of twice the effort from another seed, on 25 random pairs of this sort, ended over 0.1 eV lower for 8 of 129 structures and as much higher for 1 (by at most 1.2 eV, or 11% of that one's binding against free atoms). It found 6 forms that the first hadn't, and missed 3. With a denser mesh (and a metal one layer thicker) or a wider sheet, the binding per atom of 12 clusters of four against free atoms moved by at most 0.09 eV (2%). Heaped less flat moved by at most 0.11 eV (10% of its mean size), but for one case whose new search missed the lowest heap, by 2.0 eV.", "doubts": ["Some of these results are doubtful; see the notes after them."], "note": "Its flat form's atoms differ in height by 0.9 Å, so that form isn't a level layer.", "energies_eV": {"heaped less flat, for the whole cluster (positive if flat is lower)": {"r²SCAN+rVV10": -1.55, "PBEsol": -1.65, "rev-vdW-DF2": -1.57}, "binding per atom, against lone adatoms": {"r²SCAN+rVV10": 1.56, "PBEsol": 2.03}, "binding of the last atom, against a lone adatom": {"r²SCAN+rVV10": 2.28, "PBEsol": 3.07, "rev-vdW-DF2": 2.85}, "energy per atom over the bulk metal": {"r²SCAN+rVV10": 2.0, "PBEsol": 1.92, "rev-vdW-DF2": 1.88}, "binding per atom, against free atoms": {"r²SCAN+rVV10": 3.99, "PBEsol": 5.2, "rev-vdW-DF2": 4.88}, "binding against two clusters, of 3 and 2 atoms": {"r²SCAN+rVV10": 3.34, "PBEsol": 3.99, "rev-vdW-DF2": 3.56}}, "agreement_on_the_sign": {"heaped less flat, for the whole cluster (positive if flat is lower)": "all 3 methods agree", "binding per atom, against lone adatoms": "all 3 methods agree"}, "structures_in_r²SCAN+rVV10": {"surface_cell_ang": [[10.97, 0.0], [3.31, 10.46]], "flat": {"shape": "planar", "raised_atoms": 0, "distances_between_neighbours_ang": [2.31, 2.31, 2.36, 2.67, 2.68, 2.82], "each_atom's_nearest_in_the_slab_ang": ["O 2.01, O 2.16", "O 1.99", "O 1.99", "Ti 2.63", "O 2.01, O 2.16"], "heights_over_the_clean_slab's_highest_atom_but_H_ang": [0.64, 0.65, 0.64, 1.54, 0.64], "largest_move_of_a_slab_atom_but_H_ang": 0.41, "bader_charge_e": 2.73, "atoms'_Hirshfeld_moments_muB": [0.0, 0.0, 0.0, 0.0, 0.0], "moment_of_the_cell_muB": -1.4, "work_function_eV": 3.73, "binding_within_the_cluster_lifted_off_and_frozen_eV": 7.84, "binding_of_that_frozen_cluster_to_the_slab_eV": 10.57, "distance_to_its_periodic_image_ang": 7.1, "atoms_from_its_middle_ang": ["Mo -1.44 0.70 -0.18", "Mo 0.85 2.08 -0.18", "Mo 2.25 0.18 -0.18", "Mo -1.89 -1.38 0.72", "Mo 0.23 -1.58 -0.18"], "nearest_slab_atoms_ang": ["O 2.37 0.15 -2.17", "O 0.86 2.22 -2.16", "O -1.61 0.42 -2.16", "O -0.08 -1.66 -2.16", "O 2.22 -2.15 -0.77", "O -1.38 2.77 -0.77", "O -3.66 1.10 -0.81", "O -0.06 -3.82 -0.81", "O 4.46 -0.39 -0.74", "O 0.97 4.37 -0.74", "Ti -2.09 -1.53 -1.90", "Ti 0.37 0.28 -2.12", "Ti 2.86 2.10 -2.16", "Ti 3.53 -1.58 -2.06", "Ti -0.44 3.85 -2.05", "Ti -2.89 2.09 -2.24", "Ti 1.12 -3.38 -2.24", "O -4.02 -1.36 -1.87", "O -2.52 -3.43 -1.87"]}, "heaped": {"shape": "three-dimensional", "raised_atoms": 1, "distances_between_neighbours_ang": [2.44, 2.44, 2.44, 2.44, 2.56, 2.56, 2.69, 2.69], "each_atom's_nearest_in_the_slab_ang": ["Ti 3.57", "O 2.06, O 2.21", "O 2.06, O 2.21", "O 2.06, O 2.21", "O 2.06, O 2.21"], "heights_over_the_clean_slab's_highest_atom_but_H_ang": [2.29, 0.71, 0.71, 0.71, 0.71], "largest_move_of_a_slab_atom_but_H_ang": 0.3, "bader_charge_e": 2.59, "atoms'_Hirshfeld_moments_muB": [0.0, -0.5, 0.5, -0.5, 0.5], "moment_of_the_cell_muB": -0.2, "work_function_eV": 3.95, "binding_within_the_cluster_lifted_off_and_frozen_eV": 9.46, "binding_of_that_frozen_cluster_to_the_slab_eV": 10.49, "distance_to_its_periodic_image_ang": 7.3, "atoms_from_its_middle_ang": ["Mo 0.00 0.00 1.26", "Mo 1.83 -0.33 -0.32", "Mo 0.24 1.84 -0.31", "Mo -0.24 -1.84 -0.32", "Mo -1.83 0.33 -0.31"], "nearest_slab_atoms_ang": ["O 0.47 1.94 -2.36", "O -1.99 0.13 -2.36", "O 1.99 -0.13 -2.36", "O -0.47 -1.93 -2.36", "O 1.76 -2.41 -1.07", "O -1.76 2.41 -1.07", "O -0.51 -4.13 -0.98", "O 4.10 -0.76 -0.98", "O -4.10 0.76 -0.98", "O 0.51 4.14 -0.98", "Ti 0.00 0.00 -2.31", "Ti 3.20 -1.81 -2.37", "Ti 0.76 -3.59 -2.37", "Ti -0.76 3.59 -2.37", "Ti -3.20 1.81 -2.37", "Ti 2.46 1.80 -2.36", "Ti -2.46 -1.80 -2.36"]}}, "lone_adatom": {"binding_against_the_free_atom_eV": {"r²SCAN+rVV10": 2.43, "PBEsol": 3.17, "rev-vdW-DF2": 3.04}, "in_r²SCAN+rVV10": {"each_atom's_nearest_in_the_slab_ang": ["O 1.90, O 1.90"], "heights_over_the_clean_slab's_highest_atom_but_H_ang": [1.19], "largest_move_of_a_slab_atom_but_H_ang": 0.28, "bader_charge_e": 1.14, "atoms'_Hirshfeld_moments_muB": [2.9], "moment_of_the_cell_muB": 3.0, "work_function_eV": 4.1}}, "free_atom's_unpaired_electrons": {"r²SCAN+rVV10": 6.0, "PBEsol": 6.0, "rev-vdW-DF2": 6.0, "HSE06+D3(BJ)": 6.0}, "bulk_metal_cohesive_energy_eV": {"r²SCAN+rVV10": 5.99, "PBEsol": 7.12, "rev-vdW-DF2": 6.76}, "clean_slab_in_r²SCAN+rVV10": {"band_edges_from_the_vacuum_on_a_2x2_mesh_through_Gamma_eV": [-7.53, -5.3]}, "other_runs": "Those of the lone adatom, the clean slab and the other references are in this pair's record of two atoms, and each smaller cluster's in its own.", "notes_on_the_results": {"doubts": ["The program questioned the state or energy of the lone adatom in HSE06+D3(BJ) (changed_filling, excitonic_instability), the flat cluster of 4 in HSE06+D3(BJ) (excitonic_instability), the heaped cluster of 4 in HSE06+D3(BJ) (dispersion_reference_change, excitonic_instability) and the heaped cluster in r²SCAN+rVV10 (uncompensated_moments)."]}, "run_times": ["relaxations with a learned potential, and not DFT, 5 runs (131 atoms): 2 to 40 s each on one shared H100.", "search for a cluster's structures on the learned potential PET-MAD-S v1.6.0 (131 atoms): 1,223 s on 8 vCPUs (Intel Xeon).", "search for a cluster's structures on the learned potential PET-OMat-S v1.0.0 (131 atoms): 1,514 s on 8 vCPUs (AMD EPYC).", "r²SCAN+rVV10 points of a first look at a cluster, in the DFT code, 9 runs (131 atoms): 379 to 1,569 s each on 8 vCPUs (AMD EPYC, Intel Xeon).", "r²SCAN+rVV10 points of a first look at a cluster (first steps chosen on PET-OMat-S v1.0.0, corrected to them), in the DFT code, 8 runs (131 atoms): 289 to 1,141 s each on 8 vCPUs (AMD EPYC, Intel Xeon).", "r²SCAN+rVV10 points of a first look at a cluster (first steps chosen on PET-MAD-S v1.6.0, corrected to them), in the DFT code, 5 runs (131 atoms): 346 to 1,848 s each on 8 vCPUs (AMD EPYC, Intel Xeon).", "r²SCAN+rVV10 points that relax a cluster (first steps chosen on PET-MAD-S v1.6.0, corrected to them), in the DFT code, 3 runs (131 atoms): 520 to 738 s each on 8 vCPUs (AMD EPYC, Intel Xeon).", "r²SCAN+rVV10 points that relax a cluster, in the DFT code, 4 runs (131 atoms): 846 to 1,136 s each on 8 vCPUs (Intel Xeon).", "r²SCAN+rVV10 points that relax a cluster (first steps chosen on PET-OMat-S v1.0.0, corrected to them), in the DFT code (131 atoms): 793 s on 8 vCPUs (Intel Xeon).", "r²SCAN+rVV10 points that relax a cluster, with the search for lower states (first steps chosen on PET-MAD-S v1.6.0, corrected to them), in the DFT code, 2 runs (131 atoms): 989 to 1,790 s each on 16 vCPUs (AMD EPYC, Intel Xeon).", "r²SCAN+rVV10 points that relax a cluster, with the search for lower states, in the DFT code (131 atoms): 1,633 s on 16 vCPUs (AMD EPYC).", "PBEsol points that relax a cluster, with the search for lower states (first steps chosen on PET-MAD-S v1.6.0, corrected to them), in the DFT code, 2 runs (131 atoms): 424 to 507 s each on 16 vCPUs (AMD EPYC).", "rev-vdW-DF2 points that relax a cluster, with the search for lower states (first steps chosen on PET-MAD-S v1.6.0, corrected to them), in the DFT code, 2 runs (131 atoms): 659 to 851 s each on 16 vCPUs (AMD EPYC, Intel Xeon).", "r²SCAN+rVV10 single points of a cluster lifted off its slab, with the search for lower states, in the DFT code, 2 runs (5 atoms): 472 to 522 s each on 8 vCPUs (Intel Xeon)."]}